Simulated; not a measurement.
{"formula": "Pt5GeSb", "space_group": "P4/mmm", "property": "Bader charges", "method": {"name": "r²SCAN, with Bader's analysis of the density", "program": "our DFT code", "known_error": "In our tests on over 100 crystals, our DFT code's and VASP's mean charges of an element differed by 0.01 e in the median, and by about 0.3 e at most, in perchlorates, where our DFT code's match a calculation with all the electrons."}, "notes": ["A Bader charge is not an oxidation state: in a salt it's usually smaller, and in an alloy it also counts how the atoms share the space.", "Our own script averages the atoms' charges, and gives any maximum of the density on a bond between two like atoms of a non-metal or metalloid to those atoms.", "Electrons between the atoms, as in an electride, count as an atom's unless the density has a maximum there.", "The values leave out spin–orbit coupling."], "values": {"mean_charges_e": {"Pt": -0.35, "Ge": 0.78, "Sb": 0.99}, "mean_basin_volumes_Å3": {"Pt": 17.9, "Ge": 12.2, "Sb": 16.7}}, "structure": {"cell": {"a": 3.927, "c": 7.691}, "sites": [["Pt", "1a", 0, 0, 0], ["Pt", "4i", 0, 0.5, 0.259], ["Ge", "1c", 0.5, 0.5, 0], ["Sb", "1b", 0, 0, 0.5]], "relaxed_in": "r²SCAN", "starting_structure": "a guess, made by putting other elements into a known structure and scaling its cell"}, "ground_state": {"method": "r²SCAN", "program": "our DFT code", "energy_above_hull_meV_per_atom": 108, "magnetic_order": "none"}, "notes_on_the_results": {"notes": ["The remaining notes are on the crystal's structure and ground state.", "Another structure of this formula, one built by analogy in space group P4/mmm too but with its atoms arranged differently, lies 53 meV per atom below the crystal."]}, "run_times": {"this_property": ["Our DFT code, r²SCAN single point with Bader charges (7 atoms, 810 k-points): 36 s on 4 vCPUs (Intel Xeon)."]}}